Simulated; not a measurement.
{"material": "P4₂/n Hf₃Ge(100) on I4₁/a CaMoO₄(001)", "family": "metals on semiconductors and insulators", "design": {"substrate": "CaMoO4", "film": "Hf3Ge", "fit": 1}, "method": "One abrupt interface between two stoichiometric slabs in vacuum, at 0 K, with the film strained to the substrate. Indices are on the axes of each space group's standard setting. Each crystal was relaxed beforehand in r²SCAN+rVV10 in VASP. The learned potential PET-MAD ranked its faces and endings, and with D3 chose the arrangement, and but for magnetic metals and some other magnets set the film's thinning and inner displacements and each slab's far face, which DFT holds as they are. r²SCAN+rVV10 in our DFT code (PAW, 480 eV, dipole correction) relaxed up to 6 Å on each side of the interface, and the same atoms of each slab alone, for up to three pairs of endings. The values are those of the pair with the highest work of separation less the cost of its two cuts, which is the potential's less what the bare slabs gain in DFT. Band edges are those of the unstrained bulk crystals in HSE06, plus any spin–orbit shift from r²SCAN in VASP, lined up by the atoms' potentials in each slab's middle, and followed to the interface along any field there.", "check_against_measurements": {"summary": "The barriers were compared with published measurements on 249 pairs, whatever face was measured and with a pair's two barriers related by its measured gap, and were 0.45 eV off for electrons and 0.53 for holes (root mean square), with the largest misses on wide gaps. Their differences between two substrates under one metal beat predicting none, though for electrons only narrowly without the gaps of over 5 eV, but those between two metals on one substrate didn't: they were 0.44 eV off against 0.38, though 70% of those measured at 0.2 eV or more had the right sign. The works were compared with those of 62 pairs, mostly from liquid drops on ceramics or glass and then raised by 28% (the median by which the solid metals' calculated surface energies exceed their liquids' measured surface tensions), and were 0.76 J/m² too high on average, most of all on nitrides, SiC and diamond, and their differences were worse than predicting none (1.04 against 0.54 J/m²). The dipole is unchecked. Where two metals' barriers were calculated to differ by 0.65 eV or more, the measured difference was typically a third of that, so a ranking of metals is the calculation's, and may not hold in real contacts. The 25 electron barriers that were calculated at 0.6 eV or less, with 1.5 eV or more for holes, were 0.5 eV too low on average. About a fifth of the library was added after this comparison: most of its magnets, ordered alloys and semimetals, every crystal of over 24 atoms, and those with Pr, Nd or a noble gas. Eleven electron barriers with those metals, seven of them Cr's, were then 0.77 eV off, or 0.43 without Cr on BN, which was 2.2 eV too low. Three more were stopped unfinished.", "properties": {"electron barrier": {"bar": "missed, with an error in a change of substrate of 0.63 eV, against a bar of 0.40 and 1.31 for predicting no change", "least_change_taken_as_resolved": "0.65 eV"}, "hole barrier": {"bar": "missed, with an error in a change of substrate of 0.80 eV, against a bar of 0.40 and 1.71 for predicting no change", "least_change_taken_as_resolved": "0.8 eV"}}, "failed": {"a barrier's change between two metals on one substrate": "an error of 0.44 eV, against a bar of 0.40 and 0.38 for predicting no change", "work of separation": "an error in a change of 1.04 J/m², against a bar of 0.45 and 0.54 for predicting no change"}}, "known_limit": "Against measurements of liquid metals on crystals with a gap, this method's works of separation did worse than predicting no change. They are those of ideal, clean faces, and can be many times the measured ones, above all on diamond, SiC and nitrides. Our DFT code often warns that a k-mesh, which is shifted off Γ, lacks the crystal's symmetry. For 107 bulk crystals with that warning, the HSE06 gaps were within 0.1 eV of VASP's. Its effect on the slabs is untested.", "warnings": ["Only those faces of Hf₃Ge that have small cells were tried, so it may have one of lower energy.", "Nothing tests how far the two crystals would react in time, or whether this interface could be grown. Other faces, endings or oxygen contents can give very different values."], "caution": "Some of these results are doubtful; see the notes after them.", "substrate": {"formula": "CaMoO4", "space_group": "I4_1/a", "lattice_lengths_A": [5.209, 5.209, 11.305], "face": "(001)", "cells_in_the_ending": 1, "outer_planes_before_relaxing": "O₂, CaMo at 1.0 Å, O₂ at 1.9 Å, O₂ at 2.8 Å", "on_the_relaxed_bare_face": "each element's outermost atom lies at a depth of 0.0 Å for O, 1.0 Å for Mo and 1.0 Å for Ca", "hse06_gap_eV": 4.82, "r2scan_rvv10_gap_without_spin_orbit_coupling_eV": 3.75, "spin_orbit_coupling_included": true, "bare_ionisation_energy_eV": 8.49, "bare_electron_affinity_eV": 3.67}, "film": {"formula": "Hf3Ge", "space_group": "P4_2/n", "lattice_lengths_A": [10.888, 10.888, 5.394], "face": "(100)", "cells_in_the_ending": 1, "outer_planes_before_relaxing": "Hf₂, Hf at 0.6 Å, HfGe at 1.2 Å, Hf at 1.5 Å", "on_the_relaxed_bare_face": "each element's outermost atom lies at a depth of 0.0 Å for Hf and 1.0 Å for Ge", "note": "The lattice lengths are the unstrained crystal's, and the bare levels the strained film's.", "bare_work_function_eV": 3.58}, "fit": "1 cell of Hf₃Ge(100) on 2 of CaMoO₄(001), with [001] along [100], in 54.3 Å² and 132 atoms; the film is strained by −3.4% and −4.3% in the plane and +3.2% along its normal", "values": {"electron_barrier_eV": 0.32, "hole_barrier_eV": 4.5, "work_of_separation_J_per_m2": 2.73, "shortest_distance_across_A": 2.01, "interface_dipole_eV": -0.41}, "standard_errors": {"electron_barrier_eV": 0.2, "hole_barrier_eV": 0.2, "interface_dipole_eV": 0.2}, "definitions": {"electron_barrier_eV": "The substrate's conduction edge less the Fermi level.", "hole_barrier_eV": "The Fermi level less the substrate's valence edge.", "work_of_separation_J_per_m2": "The energy to part the interface into two relaxed slabs, with the film still strained.", "shortest_distance_across_A": "The shortest distance between an atom of the substrate and one of the film.", "interface_dipole_eV": "How far joining raises the film's levels against the substrate's, from where a common vacuum level puts them.", "standard_errors": "Rough allowances for tied endings, a field in a slab, charge in r²SCAN's bands or a semimetal's gap on the k-mesh. They aren't statistical, and leave out the method's own error."}, "search": ["the learned potential PET-MAD, with D3's dispersion, relaxed 48 placings of 3 pairs of endings, and has a work of separation of 3.06 J/m² for this one", "CaMoO₄ ends, before relaxing and in one cell of its face, in O₂, CaMo at 1.0 Å, O₂ at 1.9 Å, O₂ at 2.8 Å", "Hf₃Ge ends, before relaxing and in one cell of its face, in Hf₂, Hf at 0.6 Å, HfGe at 1.2 Å, Hf at 1.5 Å"], "other_endings": ["in the same DFT with Hf₃Ge ending in HfGe, Hf₂ at 0.7 Å, Hf at 1.2 Å, HfGe at 1.8 Å, which ranks 0.59 J/m² behind: electron barrier 0.43 eV, hole barrier 4.39 eV, dipole −0.34 eV and work of separation 2.14 J/m², with a bare work function of 3.76 eV for Hf₃Ge and Hf–O nearest across (its joined cell's furthest atom, of O, moved 1.04 Å; less sure, for charge in r²SCAN's own bands)", "in the same DFT with Hf₃Ge ending in HfGe, HfGe at 0.8 Å, Hf₂ at 1.5 Å, Hf at 2.0 Å, which ranks 1.04 J/m² behind: electron barrier 0.59 eV, hole barrier 4.23 eV, dipole −0.16 eV and work of separation 1.69 J/m², with a bare work function of 4.09 eV for Hf₃Ge and Hf–O nearest across (its joined cell's furthest atom, of Ge, moved 1.36 Å; less sure, for a rearranged joined cell)"], "bonding": "shortest distance across 2.01 Å (Hf–O, the film's atom first); contacts within 1.17 times their covalent radii and 0.7 Å of both atoms' shortest: Hf–O 18.4 per nm² at 2.01–2.18 Å, Hf–Mo 1.8 per nm² at 2.73 Å", "structure": {"cell_A": [[5.209, 0.0, 0.0], [0.0, 10.418, 0.0], [0.0, 0.0, 50.4]], "symbols": "O O Ca Mo O O O O Ca Mo O O O O Ca Mo O O O O Ca Mo O O O O Ca Mo O O O O Ca Mo O O O O Ca Mo O O O O Ca Mo O O O O Ca Mo O O O O Ca Mo O O O O Ca Mo O O O O Ca Mo O O O O Ca Mo O O O O Ca Mo O O Ge Hf Hf Ge Hf Hf Hf Hf Ge Hf Hf Ge Hf Hf Hf Hf Ge Hf Hf Ge Hf Hf Hf Hf Ge Hf Hf Ge Hf Hf Hf Hf Ge Hf Hf Ge Hf Hf Hf Hf Ge Hf Hf Ge Hf Hf Hf Hf", "substrate_atoms": 84, "positions_from_the_learned_potential_A": [[0.88, 4.06, 6.96], [4.33, 1.16, 6.96], [2.6, 2.6, 7.99], [5.21, 0.0, 7.94], [3.92, 4.32, 8.84], [1.28, 0.89, 8.84], [1.26, 3.45, 9.78], [3.96, 1.76, 9.78], [2.6, 0.0, 10.71], [5.21, 2.6, 10.72], [4.41, 3.85, 11.69], [0.8, 1.36, 11.69], [3.4, 1.34, 12.6], [1.81, 3.87, 12.6], [0.0, 0.0, 13.57], [2.6, 2.6, 13.57], [1.34, 1.81, 14.54], [3.87, 3.4, 14.54], [3.87, 0.8, 15.43], [1.34, 4.41, 15.43], [0.0, 2.6, 16.39], [2.6, 0.0, 16.39], [1.81, 1.26, 17.36], [3.4, 3.95, 17.36], [0.8, 3.95, 18.25], [4.41, 1.26, 18.25], [2.6, 2.6, 19.22], [0.0, 0.0, 19.22], [3.95, 4.41, 20.19], [1.26, 0.8, 20.19], [1.35, 3.42, 21.16], [3.94, 1.7, 21.08], [2.63, 10.38, 21.97], [0.03, 2.53, 21.95], [4.33, 3.73, 22.88], [0.82, 1.35, 23.04], [3.12, 0.58, 25.18], [1.95, 4.02, 25.06], [0.09, 0.19, 24.93], [2.64, 2.46, 25.74], [1.37, 1.25, 26.76], [4.57, 2.72, 25.57], [0.88, 9.27, 6.96], [4.33, 6.37, 6.96], [2.6, 7.81, 7.99], [5.21, 5.21, 7.94], [3.92, 9.53, 8.84], [1.28, 6.1, 8.84], [1.26, 8.66, 9.78], [3.96, 6.97, 9.78], [2.6, 5.21, 10.71], [5.21, 7.81, 10.72], [4.41, 9.06, 11.69], [0.8, 6.57, 11.69], [3.4, 6.55, 12.6], [1.81, 9.08, 12.6], [0.0, 5.21, 13.57], [2.6, 7.81, 13.57], [1.34, 7.01, 14.54], [3.87, 8.61, 14.54], [3.87, 6.01, 15.43], [1.34, 9.62, 15.43], [0.0, 7.81, 16.39], [2.6, 5.21, 16.39], [1.81, 6.47, 17.36], [3.4, 9.16, 17.36], [0.8, 9.16, 18.25], [4.41, 6.47, 18.25], [2.6, 7.81, 19.22], [0.0, 5.21, 19.22], [3.95, 9.62, 20.19], [1.26, 6.01, 20.19], [1.32, 8.59, 21.3], [3.9, 7.07, 21.15], [2.6, 5.3, 21.96], [5.16, 7.82, 22.15], [4.44, 9.14, 23.11], [0.68, 6.5, 23.09], [3.25, 6.43, 23.99], [1.49, 8.91, 25.52], [4.91, 4.93, 24.67], [2.5, 7.21, 25.4], [0.8, 6.37, 26.08], [3.91, 8.36, 26.17], [3.12, 6.67, 43.44], [0.52, 5.94, 43.16], [0.54, 2.81, 42.65], [3.1, 2.05, 42.63], [4.34, 8.55, 41.88], [1.8, 10.35, 41.57], [3.27, 4.59, 41.61], [1.84, 7.28, 40.89], [0.69, 4.72, 40.73], [4.48, 1.07, 40.47], [1.9, 2.42, 39.8], [0.37, 9.12, 39.55], [4.44, 6.55, 39.37], [3.01, 9.24, 38.88], [4.6, 3.52, 38.53], [1.92, 5.42, 38.28], [3.32, 1.26, 37.79], [0.68, 0.59, 37.6], [0.68, 8.08, 37.05], [3.32, 7.4, 36.87], [1.97, 3.24, 36.38], [4.62, 5.16, 36.13], [3.01, 9.85, 35.77], [4.49, 2.1, 35.32], [0.37, 9.95, 35.04], [1.89, 6.27, 34.86], [4.45, 7.61, 34.17], [0.76, 3.93, 33.99], [1.85, 1.36, 33.71], [3.33, 4.03, 33.26], [1.72, 8.72, 32.9], [4.36, 0.24, 32.67], [3.06, 6.48, 32.13], [0.5, 5.79, 32.0], [0.44, 2.91, 31.37], [3.0, 2.25, 31.27], [4.48, 8.41, 30.83], [1.69, 10.4, 30.64], [3.36, 4.72, 30.07], [1.93, 7.38, 29.63], [0.76, 4.86, 29.37], [4.33, 0.83, 29.44], [1.94, 2.27, 28.51], [0.4, 9.19, 28.44], [4.51, 6.81, 27.51], [2.64, 9.9, 26.88], [4.55, 3.25, 27.53], [2.14, 5.03, 27.05]], "relaxed_positions_A": [[0.88, 4.06, 6.96], [4.33, 1.16, 6.96], [2.6, 2.6, 7.99], [5.21, 0.0, 7.94], [3.92, 4.32, 8.84], [1.28, 0.89, 8.84], [1.26, 3.45, 9.78], [3.96, 1.76, 9.78], [2.6, 0.0, 10.71], [5.21, 2.6, 10.72], [4.41, 3.85, 11.69], [0.8, 1.36, 11.69], [3.4, 1.34, 12.6], [1.81, 3.87, 12.6], [0.0, 0.0, 13.57], [2.6, 2.6, 13.57], [1.34, 1.81, 14.54], [3.87, 3.4, 14.54], [3.87, 0.8, 15.43], [1.34, 4.41, 15.43], [0.0, 2.6, 16.39], [2.6, 0.0, 16.39], [1.81, 1.26, 17.36], [3.4, 3.95, 17.36], [0.8, 3.95, 18.25], [4.41, 1.26, 18.25], [2.6, 2.6, 19.22], [0.0, 0.0, 19.22], [3.95, 4.41, 20.19], [1.26, 0.8, 20.19], [1.37, 3.42, 21.11], [3.93, 1.68, 21.04], [2.64, 10.38, 22.02], [0.05, 2.51, 21.91], [4.35, 3.73, 22.82], [0.84, 1.32, 23.0], [3.14, 0.59, 25.17], [1.98, 4.09, 25.03], [0.1, 0.18, 24.93], [2.61, 2.47, 25.72], [1.34, 1.22, 26.7], [4.56, 2.78, 25.52], [0.88, 9.27, 6.96], [4.33, 6.37, 6.96], [2.6, 7.81, 7.99], [5.21, 5.21, 7.94], [3.92, 9.53, 8.84], [1.28, 6.1, 8.84], [1.26, 8.66, 9.78], [3.96, 6.97, 9.78], [2.6, 5.21, 10.71], [5.21, 7.81, 10.72], [4.41, 9.06, 11.69], [0.8, 6.57, 11.69], [3.4, 6.55, 12.6], [1.81, 9.08, 12.6], [0.0, 5.21, 13.57], [2.6, 7.81, 13.57], [1.34, 7.01, 14.54], [3.87, 8.61, 14.54], [3.87, 6.01, 15.43], [1.34, 9.62, 15.43], [0.0, 7.81, 16.39], [2.6, 5.21, 16.39], [1.81, 6.47, 17.36], [3.4, 9.16, 17.36], [0.8, 9.16, 18.25], [4.41, 6.47, 18.25], [2.6, 7.81, 19.22], [0.0, 5.21, 19.22], [3.95, 9.62, 20.19], [1.26, 6.01, 20.19], [1.31, 8.6, 21.24], [3.92, 7.05, 21.1], [2.61, 5.28, 22.0], [5.17, 7.8, 22.12], [4.45, 9.12, 23.08], [0.75, 6.51, 23.05], [3.34, 6.47, 23.92], [1.52, 8.89, 25.51], [4.97, 4.93, 24.6], [2.58, 7.21, 25.36], [0.79, 6.41, 26.03], [3.92, 8.4, 26.19], [3.08, 6.72, 43.39], [0.48, 6.0, 43.11], [0.5, 2.86, 42.6], [3.06, 2.11, 42.59], [4.3, 8.61, 41.83], [1.76, 10.41, 41.53], [3.23, 4.64, 41.57], [1.8, 7.34, 40.84], [0.65, 4.78, 40.69], [4.44, 1.13, 40.42], [1.86, 2.48, 39.76], [0.34, 9.18, 39.51], [4.4, 6.6, 39.33], [2.97, 9.3, 38.84], [4.56, 3.57, 38.49], [1.89, 5.48, 38.24], [3.28, 1.32, 37.74], [0.64, 0.64, 37.55], [0.64, 8.14, 37.0], [3.28, 7.46, 36.82], [1.93, 3.3, 36.33], [4.58, 5.22, 36.08], [2.97, 9.9, 35.72], [4.45, 2.16, 35.28], [0.33, 10.01, 35.0], [1.85, 6.33, 34.82], [4.41, 7.67, 34.12], [0.72, 3.99, 33.94], [1.81, 1.42, 33.67], [3.29, 4.09, 33.22], [1.68, 8.78, 32.86], [4.32, 0.3, 32.61], [3.0, 6.52, 32.08], [0.44, 5.84, 31.95], [0.38, 2.98, 31.3], [2.94, 2.33, 31.21], [4.46, 8.45, 30.81], [1.58, 10.5, 30.58], [3.32, 4.75, 29.99], [1.89, 7.46, 29.63], [0.73, 4.94, 29.32], [4.26, 0.9, 29.4], [1.83, 2.3, 28.44], [0.34, 9.25, 28.42], [4.6, 6.84, 27.46], [2.63, 9.9, 26.84], [4.53, 3.33, 27.46], [2.12, 5.06, 26.98]], "largest_force_eV_per_A": 0.049}, "notes_on_the_results": {"warnings": ["The Fermi level has reached r²SCAN's own conduction band, whose carriers hold it back, so the barriers are less sure. The edges are read just behind the relaxed atoms.", "The joined cell has rearranged, moving an atom of O in CaMoO₄ by 1.6 Å, and another search could end elsewhere."]}, "run_times": ["structure search with the learned potential PET-MAD and D3 (132 atoms): 580 s on 16 vCPUs (AMD EPYC).", "r²SCAN+rVV10 potentials and edges of a bulk crystal in our DFT code (12 atoms): 6 s on 16 vCPUs (AMD EPYC).", "HSE06 band edges of a bulk crystal in our DFT code (12 atoms): 10 s on 16 vCPUs (AMD EPYC).", "r²SCAN+rVV10 relaxation of a slab in our DFT code, 8 runs (48 to 132 atoms): 71 to 2,237 s each on 16 vCPUs (AMD EPYC, Intel Xeon).", "r²SCAN+rVV10 single point of a slab in our DFT code, 7 runs (48 to 132 atoms): 84 to 884 s each on 16 vCPUs (AMD EPYC, Intel Xeon)."]}